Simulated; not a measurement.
{"subject": "Segregation of Pt to the Σ9 (221)[1-10] symmetric tilt boundary of Mo (bcc)", "series": ["Guests at the Σ9 (221)[1-10] symmetric tilt boundary of Mo (bcc), in which the guest changes", "Pt at the grain boundaries of Mo (bcc), in which the boundary changes", "Pt at the Σ9 (221)[1-10] symmetric tilt boundary of bcc metals, in which the host changes"], "method": "Plane-wave PAW r²SCAN, at a cutoff of 570 eV, with no spin–orbit coupling, zero-point energy or entropy. The periodic cell has 144 sites and one guest for every 0.89 nm² of the boundary, 9.5 Å from its images. Its size is fixed, and its second boundary, whose atoms are held, is 12.9 Å away. The learned potential PET-MAD proposed forms at the boundary from 30 starts. r²SCAN relaxed 7 of those forms, mostly the likeliest to be lowest. The perfect crystal, in a cell of 128 sites, was searched likewise. The starts had the guest both on sites and in holes, and an atom that it replaces goes to the perfect crystal. A guest beside a vacancy wasn't tried, and a large one may lie lower there. Relaxations ran to 0.015 eV/Å, looser than the program's default, on 4 k-points with a Gaussian smearing of 0.25 eV. Each energy is a single point on 26 k-points, at a smearing of 0.15 eV, with a search for lower electronic states, extrapolated to no smearing. In those the program solves a few k-points and interpolates to the rest, which isn't its default, and the search's trials take a coarser mesh. The other cells' meshes are about as dense. The other methods are such single points on r²SCAN's lowest structures, scaled to their own volume of Mo: PBEsol (330 eV, lengths × 0.9932) and RPBE (330 eV, lengths × 1.008). Neighbours are an element's atoms up to 1.25 times as far as its nearest. A segregation energy is a form's energy less that of the guest's lowest form in the perfect crystal, so a negative one means that the boundary binds it. Whether the guest would dissolve or precipitate isn't tested.", "known_errors": "In our tests on 14 cases in metals, twice the area moved the lowest segregation energy by 0.04 eV on average (6% of the mean size, and at most 0.20 eV), and the change in the work of separation by 0.05 eV on average (5% of the mean size, and at most 0.39 eV). Harder searches on other potentials found a form over 0.05 eV lower, in the bulk or at the boundary, in none of 40 random cases, and on the faces in 1 of 40.", "lab_check": "This sort missed its lab check, of segregation energies in metals. Differences between guests' enthalpies in one metal were off by 0.43 eV, or 139% of their measured size. The median of three of our higher-energy boundaries stood for a polycrystal. Ours is the lowest site's energy at 0 K, while a measurement is made hot, and averages over many sites.", "clean_boundary": {"method": "r²SCAN", "crystal": "bcc", "sigma": 9, "disorientation_deg": 38.94, "energy_J_m2": 2.258, "excess_volume_A": 0.25, "work_of_separation_J_m2": 4.32, "roomiest_hole_radius_A": 2.11, "roomiest_hole_radius_in_the_bulk_A": 1.76, "repeat_in_coincidence_cells": 1, "found_by": "A search of 2,427 trials on interatomic potentials, ranked by the learned PET-MAD, varied the grains' slide, the boundary's number of atoms and its repeat, at the crystal's composition. r²SCAN relaxed the lowest candidates, and this is the lowest of those that ended soundly, or the simplest that ties with it. Another form lies within 3% of its energy."}, "in_the_perfect_crystal": [{"form": "in place of Mo", "r²SCAN": {"site_without_the_guest": {"neighbours": "14 Mo at a mean 2.91 Å", "Voronoi_volume_A3": 15.6}, "guest_to_neighbours_A": {"Mo": [2.78, 2.78, 2.78, 2.78, 2.78, 2.78, 2.78, 2.79, 3.1, 3.1, 3.1, 3.1, 3.1, 3.1]}, "guest_Voronoi_volume_A3": 16.1, "largest_move_of_the_host_A": 0.06, "guest_Bader_charge_e": -1.36}}], "at_the_boundary": [{"form": "in place of Mo, 0.8 Å from the plane", "such_places_per_nm2": 3.36, "r²SCAN": {"site_without_the_guest": {"neighbours": "11 Mo at a mean 2.83 Å", "Voronoi_volume_A3": 16.2}, "guest_to_neighbours_A": {"Mo": [2.57, 2.59, 2.7, 2.78, 2.78, 2.84, 2.87, 2.96, 2.96, 2.99, 2.99]}, "guest_Voronoi_volume_A3": 16.3, "largest_move_of_the_host_A": 0.1, "guest_Bader_charge_e": -1.42, "segregation_energy_eV": -1.74}}, {"form": "in place of Mo, 0.5 Å from the plane (the tightest site)", "such_places_per_nm2": 3.36, "r²SCAN": {"site_without_the_guest": {"neighbours": "10 Mo at a mean 2.74 Å", "Voronoi_volume_A3": 14.9}, "guest_to_neighbours_A": {"Mo": [2.48, 2.51, 2.61, 2.76, 2.76, 2.77, 2.86, 2.86, 2.87, 2.88, 3.05]}, "guest_Voronoi_volume_A3": 15.1, "largest_move_of_the_host_A": 0.07, "guest_Bader_charge_e": -1.47, "segregation_energy_eV": -1.69}}, {"form": "in place of Mo, 1.8 Å from the plane", "such_places_per_nm2": 3.36, "r²SCAN": {"site_without_the_guest": {"neighbours": "11 Mo at a mean 2.80 Å", "Voronoi_volume_A3": 15.4}, "guest_off_that_site_A": 0.33, "guest_to_neighbours_A": {"Mo": [2.55, 2.56, 2.74, 2.8, 2.8, 2.8, 2.91, 2.95, 2.95, 3.02, 3.03]}, "guest_Voronoi_volume_A3": 16.5, "largest_move_of_the_host_A": 0.84, "guest_Bader_charge_e": -1.39, "segregation_energy_eV": -1.4}}, {"form": "in place of Mo, 1.1 Å from the plane", "such_places_per_nm2": 3.36, "r²SCAN": {"site_without_the_guest": {"neighbours": "12 Mo at a mean 2.92 Å", "Voronoi_volume_A3": 17.2}, "guest_to_neighbours_A": {"Mo": [2.76, 2.76, 2.79, 2.8, 2.8, 2.84, 2.84, 2.84, 2.9, 3.03, 3.18, 3.18, 3.34]}, "guest_Voronoi_volume_A3": 17.0, "largest_move_of_the_host_A": 0.1, "guest_Bader_charge_e": -1.26, "segregation_energy_eV": -1.03}}, {"form": "in place of Mo, 1.8 Å from the plane", "such_places_per_nm2": 3.36, "r²SCAN": {"site_without_the_guest": {"neighbours": "7 Mo at a mean 2.68 Å", "Voronoi_volume_A3": 16.2}, "guest_off_that_site_A": 0.35, "guest_to_neighbours_A": {"Mo": [2.44, 2.56, 2.59, 2.73, 2.73, 2.89, 2.89, 3.02, 3.02]}, "guest_Voronoi_volume_A3": 16.3, "largest_move_of_the_host_A": 0.51, "guest_Bader_charge_e": -1.37, "segregation_energy_eV": -1.01}}, {"form": "in place of Mo, 1.0 Å from the plane (the roomiest site)", "such_places_per_nm2": 3.36, "r²SCAN": {"site_without_the_guest": {"neighbours": "13 Mo at a mean 3.01 Å", "Voronoi_volume_A3": 18.6}, "guest_to_neighbours_A": {"Mo": [2.77, 2.77, 2.86, 2.86, 2.93, 2.93, 2.95, 3.02, 3.07, 3.1, 3.26, 3.35, 3.35]}, "guest_Voronoi_volume_A3": 18.9, "largest_move_of_the_host_A": 0.09, "guest_Bader_charge_e": -1.11, "segregation_energy_eV": -0.74}}], "lowest_form": {"segregation_energy_eV": {"r²SCAN": -1.74, "PBEsol": -1.64, "RPBE": -1.59}, "agreement": "The methods agree on the sign. In r²SCAN, PBEsol and RPBE the boundary binds the guest. They span 0.15 eV, or 9% of the largest."}, "cohesion": {"method": "The cell is parted at the weakest cut that was found for the clean boundary (others may be as weak) by 13 Å of vacuum, with a dipole correction, and relaxed. The change in the work of separation is the guest's energy on the faces less that in its lowest form at the boundary (Rice and Wang's measure), so a positive one strengthens it and a negative one embrittles it. This is ideal brittle parting, with no plasticity, and it matters only as far as the guest gathers there. r²SCAN relaxed 3 of the potential's forms on the faces. Some places that would also draw an added Mo atom out of the perfect crystal aren't counted for an added guest.", "lab_check": "This sort passed its lab check, of the sign of a guest's effect on cohesion in metals. Most of those measurements are loose, and the size of the change is unchecked.", "with_the_guest_in_its_lowest_form_on_or_just_under_either_face": {"form": "in place of Mo, in the outermost plane of a face", "r²SCAN": {"site_without_the_guest": {"neighbours": "6 Mo at a mean 2.74 Å"}, "guest_to_neighbours_A": {"Mo": [2.55, 2.7, 2.7, 2.84, 2.91, 3.04, 3.04]}, "largest_move_of_the_host_A": 0.11, "guest_Bader_charge_e": -1.07, "change_in_work_function_eV": 0.23, "segregation_energy_eV": -1.71}, "change_in_work_of_separation_eV_per_guest": {"r²SCAN": 0.03, "PBEsol": 0.02, "RPBE": -0.13}, "at_this_coverage": {"r²SCAN": {"J_m2": 0.01, "percent_of_the_clean_work": 0.1}}, "agreement": "In RPBE it lowers the work of separation of the boundary. In r²SCAN and PBEsol the value is within 0.05 eV of zero. They span 0.16 eV, or 123% of the largest."}, "with_the_guest_left_where_that_cut_finds_it": "the same form"}, "structure": {"about": "The lowest form at the boundary, relaxed in r²SCAN, in Å, from the guest outwards. The boundary is normal to z.", "cell": [[6.684, 6.684, 0.0], [-6.684, 6.684, 0.0], [0.0, 0.0, 25.712]], "atoms": "Pt 0.00 0.00 0.00; Mo 0.00 0.38 2.54; Mo 0.00 -2.08 -1.54; Mo 0.00 0.98 -2.52; Mo -2.23 1.64 -0.32; Mo 2.23 1.63 -0.31; Mo 0.00 -2.56 1.24; Mo 0.00 2.60 1.21; Mo -2.18 -0.52 -1.93; Mo 2.18 -0.52 -1.93; Mo -2.23 -1.04 1.70; Mo 2.22 -1.04 1.71; Mo 0.00 3.30 -1.08; Mo -2.22 1.88 3.02; Mo 2.22 1.88 3.02; Mo -2.21 -3.43 -1.07; Mo 2.21 -3.43 -1.07; Mo 0.00 -1.28 -4.10; Mo 0.00 -1.78 3.99; Mo -4.42 0.17 -0.03; Mo 4.43 0.17 -0.03; Mo -2.22 2.43 -3.02; Mo 2.22 2.43 -3.02; Mo -2.22 -4.06 1.25; Mo 2.23 -4.06 1.25; Mo -2.23 4.14 1.29; Mo 2.23 4.14 1.29; Mo 0.00 3.43 3.54; Mo -2.23 -2.76 -3.59; Mo 2.24 -2.76 -3.59; Mo -2.22 -0.31 4.54; Mo 2.23 -0.31 4.54; Mo 0.00 -5.07 -0.35; Mo -4.43 -2.01 -1.48; Mo 4.44 -2.00 -1.48; Mo -2.21 0.21 -4.60; Mo 2.22 0.21 -4.60; Mo 4.45 0.37 2.53; Mo -4.45 0.37 2.53; Mo -4.44 0.95 -2.52; Mo 4.44 0.95 -2.52; Mo 0.00 1.18 5.12; Mo 0.00 -4.29 -3.06; Mo 2.22 -3.23 3.57; Mo -2.22 -3.23 3.57; Mo 0.00 3.94 -3.58; Mo 0.00 1.70 -5.15; Mo 0.00 -4.79 3.02; Mo 0.00 5.64 1.69; Mo -4.44 -1.28 -4.09; Mo 4.45 -1.28 -4.09; Mo -4.46 -1.79 3.98; Mo 4.46 -1.79 3.98; Mo 0.00 6.16 -1.94; Mo 2.23 2.67 5.61; Mo -2.23 2.67 5.61; Mo 0.00 -3.50 -5.67; Mo 0.00 -1.04 6.66; Mo 0.00 -0.53 -6.72; Mo 4.46 1.16 5.11; Mo -2.22 3.19 -5.67; Mo -4.46 1.16 5.11; Mo 2.23 3.19 -5.67; Mo -2.23 -2.01 -6.19; Mo 2.23 -2.01 -6.19; Mo 0.00 -4.02 5.61; Mo 2.23 -2.52 6.13; Mo -2.23 -2.53 6.13; Mo -4.45 1.69 -5.14; Mo 4.45 1.69 -5.14; Mo 0.00 4.16 6.13; Mo 2.23 0.44 7.18; Mo -2.23 0.44 7.18; Mo -2.23 0.96 -7.24; Mo 2.23 0.96 -7.24; Mo 0.00 4.67 -6.19; Mo 0.00 6.37 4.54; Mo 0.00 -6.47 -4.61; Mo 0.00 1.93 7.71; Mo -4.46 -1.04 6.66; Mo 4.46 -1.04 6.66; Mo -4.45 -0.53 -6.72; Mo 4.45 -0.53 -6.72; Mo 0.00 2.46 -7.75; Mo 0.00 -2.75 -8.31; Mo 0.00 -3.27 8.24; Mo -2.23 -4.22 -7.75; Mo 2.23 -4.22 -7.75; Mo -4.45 1.93 7.71; Mo 4.46 1.94 7.71; Mo -2.23 3.42 8.24; Mo 2.23 3.42 8.24; Mo -2.23 -1.77 8.75; Mo 2.23 -1.77 8.75; Mo 0.00 -5.72 -7.24; Mo -2.23 -1.27 -8.87; Mo 2.23 -1.27 -8.87; Mo 0.00 0.18 -9.28; Mo 0.00 -0.30 9.27; Mo -2.23 3.94 -8.31; Mo 2.23 3.94 -8.31; Mo 0.00 -6.24 7.18; Mo 0.00 4.91 8.75; Mo -2.23 1.20 9.82; Mo 2.23 1.20 9.82; Mo -2.23 1.75 -9.84; Mo 2.23 1.74 -9.84; Mo -4.46 -0.30 9.27; Mo -4.45 0.18 -9.28; Mo 4.46 -0.30 9.27; Mo 4.46 0.18 -9.28; Mo 0.00 5.42 -8.86; Mo 0.00 2.68 10.33; Mo 0.00 3.26 -10.33; Mo 0.00 -4.94 -9.84; Mo -2.23 -3.43 -10.33; Mo 2.23 -3.43 -10.33; Mo 0.00 -2.52 10.89; Mo 0.00 -5.48 9.82; Mo 2.23 -4.00 10.33; Mo -2.23 -4.01 10.33; Mo 0.00 -2.02 -11.15; Mo 0.00 1.01 -11.59; Mo -2.23 -1.04 11.38; Mo 2.23 -1.04 11.38; Mo -2.23 -0.51 -11.57; Mo 2.23 -0.51 -11.57; Mo 0.00 0.39 11.79; Mo -2.23 4.16 10.89; Mo 2.23 4.16 10.89; Mo -4.45 -2.02 -11.15; Mo 4.46 -2.02 -11.15; Mo -4.45 1.01 -11.59; Mo 4.46 1.01 -11.59; Mo -4.45 0.39 11.79; Mo 4.46 0.39 11.79; Mo 0.00 5.64 11.38; Mo -2.23 2.00 12.51; Mo 2.23 2.00 12.51; Mo 0.00 6.18 -11.57; Mo 0.00 3.48 12.81; Mo 0.00 -4.68 12.51; Mo -2.23 -3.20 12.81; Mo 2.23 -3.20 12.81"}, "run_times": ["relaxations with the learned potential PET-MAD, which propose the guest's sites, 3 runs (128 to 144 atoms): 82 to 183 s each on 16 vCPUs (AMD EPYC).", "r²SCAN relaxation, 4 runs (128 to 129 atoms): 215 to 1,170 s each on 8 vCPUs (AMD EPYC, Intel Xeon).", "r²SCAN single point, with a search for lower electronic states, in the DFT code, 9 runs (128 to 144 atoms): 343 to 2,242 s each on 16 vCPUs (AMD EPYC, Intel Xeon).", "PBEsol stresses of the perfect crystal, for its lattice, in the DFT code (1 atoms): 5 s on 16 vCPUs (AMD EPYC).", "PBEsol single point, with a search for lower electronic states, in the DFT code, 4 runs (128 to 144 atoms): 23 to 36 s each on one H100.", "RPBE stresses of the perfect crystal, for its lattice, in the DFT code (1 atoms): 4 s on 16 vCPUs (AMD EPYC).", "RPBE single point, with a search for lower electronic states, in the DFT code, 4 runs (128 to 144 atoms): 15 to 55 s each on one H100.", "r²SCAN relaxation, 2 runs (144 atoms): 14 to 20 s each on one H200.", "r²SCAN relaxation, 14 runs (144 to 145 atoms): 278 to 943 s each on 16 vCPUs (AMD EPYC, AMD EPYC 9755, Intel Xeon, Intel Xeon 6975P-C).", "PBEsol single point, with a search for lower electronic states, in the DFT code, 2 runs (144 atoms): 618 to 742 s each on 16 vCPUs (AMD EPYC, Intel Xeon).", "RPBE single point, with a search for lower electronic states, in the DFT code, 2 runs (144 atoms): 521 to 1,003 s each on 16 vCPUs (AMD EPYC, Intel Xeon).", "r²SCAN relaxation (144 atoms): 22 s on one H100.", "r²SCAN single point, with a search for lower electronic states, in the DFT code (144 atoms): 77 s on one H200.", "r²SCAN single point, with a search for lower electronic states, in the DFT code (144 atoms): 88 s on one H100."]}